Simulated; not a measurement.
{"formula": "NbMn3B2", "space_group": "P6/mmm", "property": "plasma frequency and Fermi velocity", "method": {"name": "r²SCAN", "program": "The DFT code and BoltzTraP2 26.3.1", "known_error": "In our tests on 28 metals, its plasma frequencies missed the measured ones by 13% in the median and were mostly too high, most of all in the magnets Fe and FeSn, at 1.7 and 2.6 times the measured."}, "notes": ["BoltzTraP2 interpolated the bands from 640 irreducible k-points. The sums over the Fermi surface are at 300 K, without spin–orbit coupling. The plasma frequency is Drude's, unscreened. All electrons are taken to have one mean free path λ, which isn't calculated. Correlations that make electrons heavier are left out.", "These are the figures of the magnetic order that is given, and can change much with that order.", "The remaining notes are on the crystal's structure and ground state.", "r²SCAN can give a metal moments that are too large, or that the real one lacks, and can choose the wrong order."], "caution": "The crystal's structure or ground state is in some doubt; see the notes after the results.", "structure": {"cell": {"a": 4.918, "c": 3.078}, "sites": [["Nb", "1a", 0, 0, 0], ["Mn", "3g", 0.5, 0, 0.5], ["B", "2c", "1/3", "2/3", 0]], "relaxed_in": "r²SCAN", "starting_structure": "a guess, made by putting other elements into a known structure and scaling its cell"}, "values": {"plasma_frequency_eV": 4.23, "rms_fermi_velocity_1e5_m_per_s": 3.76, "resistivity_times_mean_free_path_1e-16_ohm_m2": 11.3, "lowest_plasma_frequency_eV": 3.32, "highest_plasma_frequency_eV": 5.62, "resistivity_times_mean_free_path_along_best_axis_1e-16_ohm_m2": 7.44, "resistivity_times_mean_free_path_along_worst_axis_1e-16_ohm_m2": 15.2, "spin_polarisation_of_current_percent": 30}, "ground_state": {"method": "r²SCAN", "program": "dft", "energy_above_hull_meV_per_atom": 217, "magnetic_order": "ferromagnetic", "kind_of_order_is_decided_in_this_method": false}, "notes_on_the_results": {"notes": ["The plasma frequency is 3.32 eV in the ab plane and 5.62 along c, with a root mean square of 4.23.", "The resistivity times λ is 15.2 × 10⁻¹⁶ Ω m² in the ab plane and 7.44 along c, with a harmonic mean of 11.3.", "The mean plasma frequency is 3.41 eV for the majority spin and 2.50 eV for the minority spin, which add in squares. In these sums the two spins have 0.22 and 0.30 states per eV and atom, with root-mean-square velocities of 4.67 and 2.92 × 10⁵ m/s. With one relaxation time, the current's spin polarisation is 30%, in favour of the majority spin.", "The remaining notes are on the crystal's structure and ground state.", "The magnetic order is undecided, since the lowest states are too close to rank with confidence."]}, "run_times": {"this_property": ["r²SCAN single point with band energies (6 atoms, 1,600 k-points, bands at 112 k-points, spin-polarised): 17 s on 4 vCPUs (AMD EPYC).", "r²SCAN single point with band energies, 4 runs (6 atoms, 1,600 k-points, spin-polarised): from 8 s (bands at 264 k-points) to 15 s (bands at 320 k-points) on 16 vCPUs (AMD EPYC), summing to 44 s.", "BoltzTraP2, band interpolation and Boltzmann transport, 3 runs (6 atoms): from 6 s (8 bands, 112 irreducible k-points) to 13 s (9 bands, 640 irreducible k-points) on 4 vCPUs (AMD EPYC), summing to 27 s.", "Together these used 15 vCPU-minutes."]}}